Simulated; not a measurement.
{"series": "Adsorption of RuCp2 on layered materials", "what_changes": "the material", "about": "These values are gathered from the members' own records, and the series may have further members that aren't given here. A pair of members is compared in the methods that have both. The methods disagree on it if two put it in opposite orders, each by more than any stated margin, and it's otherwise too close to tell if one is within that margin. Signs are counted likewise. A percentage is null where the mean size is within the margin. Agreement between methods doesn't show that they're right.", "quantities": [{"quantity": "adsorption energy, in eV", "methods_and_checks": ["Plane-wave PAW DFT, with one adsorbate in a periodic slab's cell. A learned potential proposed the poses, r²SCAN+rVV10 relaxed the best, and the other functionals took its lowest structure, which they relaxed again on metals and left as it was elsewhere, so another form may be lower in them. Each value is for the lowest structure found in which the adsorbate stays whole, counted from the clean slab and the free adsorbate, and is negative for binding. A member that reacted in every start, or in effect in its lowest structure, is missing. Reactions weren't searched for and no barrier was calculated, so a member with no remark on a lower product may be only metastable too. Members can also differ in their cell, as each one's coverage shows, and unlike surfaces in their slab's thickness and in how fully they're ended."], "members": [{"member": "a free sheet of graphene", "note": "0.8 per nm²; no bond to the surface; its class is unchecked against measurements", "r²SCAN+rVV10": -0.48, "rev-vdW-DF2": -0.45, "RPBE-D3": -0.49}, {"member": "graphite(0001)", "note": "0.8 per nm²; no bond to the surface; its class is unchecked against measurements", "r²SCAN+rVV10": -0.55, "rev-vdW-DF2": -0.49, "RPBE-D3": -0.54}, {"member": "a free monolayer of h-BN", "note": "0.7 per nm²; no bond to the surface; its class is unchecked against measurements", "r²SCAN+rVV10": -0.45, "rev-vdW-DF2": -0.42, "RPBE-D3": -0.46, "HSE06-D3": -0.51, "ωB97M-V": -0.54}, {"member": "a free monolayer of MoS₂", "note": "0.7 per nm²; no bond to the surface; its class is unchecked against measurements", "r²SCAN+rVV10": -0.47, "rev-vdW-DF2": -0.44, "RPBE-D3": -0.46, "HSE06-D3": -0.63, "ωB97M-V": -0.57}, {"member": "a free monolayer of MoSe₂", "note": "0.7 per nm²; no bond to the surface; its class is unchecked against measurements", "r²SCAN+rVV10": -0.47, "rev-vdW-DF2": -0.43, "RPBE-D3": -0.57, "HSE06-D3": -0.73, "ωB97M-V": -0.58}, {"member": "a free monolayer of WS₂", "note": "0.7 per nm²; no bond to the surface; its class is unchecked against measurements", "r²SCAN+rVV10": -0.47, "rev-vdW-DF2": -0.43, "RPBE-D3": -0.48, "HSE06-D3": -0.66, "ωB97M-V": -0.57}, {"member": "a free monolayer of WSe₂", "note": "0.7 per nm²; no bond to the surface; its class is unchecked against measurements", "r²SCAN+rVV10": -0.47, "rev-vdW-DF2": -0.42, "RPBE-D3": -0.58, "HSE06-D3": -0.75, "ωB97M-V": -0.58}], "agreement": {"margin": 0.05, "all methods": {"on_each_member's_sign": {"agree": 7, "disagree": 0}, "on_each_pair's_order": {"agree": 2, "disagree": 0, "too_close_to_tell": 19}}, "rev-vdW-DF2 against r²SCAN+rVV10": {"on_each_member's_sign": {"agree": 7, "disagree": 0}, "on_each_pair's_order": {"agree": 4, "disagree": 0, "too_close_to_tell": 17}, "mean_difference": 0.04, "mean_absolute_difference_as_percent_of_the_mean_size": 8.3, "mean_absolute_difference_in_changes_between_members_as_percent_of_their_mean_size": null}, "RPBE-D3 against r²SCAN+rVV10": {"on_each_member's_sign": {"agree": 7, "disagree": 0}, "on_each_pair's_order": {"agree": 3, "disagree": 0, "too_close_to_tell": 18}, "mean_difference": -0.0314, "mean_absolute_difference_as_percent_of_the_mean_size": 7.7, "mean_absolute_difference_in_changes_between_members_as_percent_of_their_mean_size": null}, "HSE06-D3 against r²SCAN+rVV10": {"on_each_member's_sign": {"agree": 5, "disagree": 0}, "on_each_pair's_order": {"agree": 0, "disagree": 0, "too_close_to_tell": 10}, "mean_difference": -0.19, "mean_absolute_difference_as_percent_of_the_mean_size": 40.8, "mean_absolute_difference_in_changes_between_members_as_percent_of_their_mean_size": null}, "ωB97M-V against r²SCAN+rVV10": {"on_each_member's_sign": {"agree": 5, "disagree": 0}, "on_each_pair's_order": {"agree": 0, "disagree": 0, "too_close_to_tell": 10}, "mean_difference": -0.102, "mean_absolute_difference_as_percent_of_the_mean_size": 21.9, "mean_absolute_difference_in_changes_between_members_as_percent_of_their_mean_size": null}}}]}